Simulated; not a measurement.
{"formula": "YNi2Al10", "space_group": "Cmcm", "property": "plasma frequency and Fermi velocity", "method": {"name": "r²SCAN", "program": "The DFT code and BoltzTraP2 26.3.1", "known_error": "In our tests on 28 metals, its plasma frequencies missed the measured ones by 13% in the median and were mostly too high, most of all in the magnets Fe and FeSn, at 1.7 and 2.6 times the measured."}, "notes": ["BoltzTraP2 interpolated the bands from 4500 irreducible k-points. The sums over the Fermi surface are at 300 K, without spin–orbit coupling. The plasma frequency is Drude's, unscreened. All electrons are taken to have one mean free path λ, which isn't calculated. Correlations that make electrons heavier are left out."], "structure": {"cell": {"a": 8.87, "b": 10.039, "c": 9.064}, "sites": [["Y", "4c", 0, 0.122, 0.25], ["Ni", "8d", 0.25, 0.25, 0], ["Al", "8e", 0.2226, 0, 0], ["Al", "8f", 0, 0.1603, 0.5991], ["Al", "8f", 0, 0.3816, 0.0603], ["Al", "8g", 0.1463, 0.6214, 0.25], ["Al", "8g", 0.2349, 0.3642, 0.25]], "relaxed_in": "r²SCAN", "starting_structure": "a guess, made by putting other elements into another crystal's structure, and relaxing or resizing it with learned potentials"}, "values": {"plasma_frequency_eV": 3.83, "rms_fermi_velocity_1e5_m_per_s": 4.35, "resistivity_times_mean_free_path_1e-16_ohm_m2": 16.1, "lowest_plasma_frequency_eV": 2.95, "highest_plasma_frequency_eV": 4.35, "resistivity_times_mean_free_path_along_best_axis_1e-16_ohm_m2": 13.4, "resistivity_times_mean_free_path_along_worst_axis_1e-16_ohm_m2": 23.7}, "ground_state": {"method": "r²SCAN", "program": "dft", "energy_above_hull_meV_per_atom": 63, "magnetic_order": "none"}, "notes_on_the_results": {"notes": ["The plasma frequency is 4.35 eV along c, 4.04 along a and 2.95 along b, with a root mean square of 3.83. On their own k-mesh, these sums have 0.46 states per eV and atom at the Fermi level.", "The resistivity times λ is 13.4 × 10⁻¹⁶ Ω m² along c, 14.5 along a and 23.7 along b, with a harmonic mean of 16.1."]}, "run_times": {"this_property": ["r²SCAN single point with band energies, 16 runs (26 atoms, 108 k-points): from 11 s (bands at 42 k-points) to 2.0 min (bands at 900 k-points) on 16 vCPUs (AMD EPYC), summing to 13 min.", "BoltzTraP2, band interpolation and Boltzmann transport, 5 runs (26 atoms, 12 bands): from 3 s (42 irreducible k-points) to 22 s (1,623 irreducible k-points) on 4 vCPUs (AMD EPYC), summing to 40 s.", "BoltzTraP2, band interpolation and Boltzmann transport (26 atoms, 12 bands, 4,500 irreducible k-points): 1.8 min on 32 vCPUs (AMD EPYC).", "Together these used 4.4 vCPU-hours."]}}